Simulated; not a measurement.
{"formula": "Ra2NF", "space_group": "R-3m", "property": "band gap", "method": {"name": "HSE06, without phonons or spin–orbit coupling, but for the values that name the coupling", "program": "dft", "known_error": "In our tests on 150 semiconductors to which it gave 1 to 4 eV, HSE06 missed the measured gap by 0.3 eV on average, and was up to about 1 eV too narrow in ionic ones."}, "notes": ["The change that spin–orbit coupling makes to the gap is from HSE06 made self-consistent with it.", "In our tests on 16 gaps under 4 eV, HSE06 with the coupling was 0.2 eV narrower than measured on average, and it can be 1 eV narrower in an ionic crystal.", "Coordinates of k are in the reciprocal axes of the conventional cell.", "The remaining notes are on the crystal's structure and ground state.", "Nearly all the compounds of Ra from which the hull is built are copies of like elements' compounds, so a missing competing phase is likelier than usual."], "structure": {"cell": {"a": 4.106, "c": 20.401}, "sites": [["Ra", "6c", 0, 0, 0.2567], ["N", "3a", 0, 0, 0], ["F", "3b", 0, 0, 0.5]], "relaxed_in": "r²SCAN+rVV10", "starting_structure": "a guess, made by putting other elements into another crystal's structure, with its cell estimated from like compounds, by learned potentials and a fit to DFT's volumes"}, "values": {"band_gap_eV": 1.7, "gap_type": "indirect", "valence_top_at": "zone-boundary point k = (0, 0.5, 1)", "conduction_bottom_at": "Γ", "least_direct_gap_eV": 1.75, "least_direct_gap_at": "zone-boundary point k = (0, 0.5, 1)", "band_gap_with_spin_orbit_eV": 1.61, "least_direct_gap_with_spin_orbit_eV": 1.68}, "ground_state": {"method": "r²SCAN+rVV10", "program": "dft", "energy_above_hull_meV_per_atom": 10, "band_gap_eV": 1.05, "band_gap_with_spin_orbit_eV": 0.99, "magnetic_order": "none"}, "run_times": {"this_property": ["HSE06 single point with band energies (4 atoms, 196 k-points, bands at 2 k-points): 27 s on 16 vCPUs (Intel Xeon).", "HSE06 single point (4 atoms, 32 k-points): 5 s on 16 vCPUs (Intel Xeon).", "HSE06+SOC single point (4 atoms, 32 k-points): 53 s on 16 vCPUs (AMD EPYC).", "Together these used 23 vCPU-minutes."]}}